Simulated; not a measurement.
{"material": "I4₁md TaAs(103) on I-43d Bi₄Ge₃O₁₂(110)", "family": "metals on semiconductors and insulators", "design": {"substrate": "Bi4Ge3O12", "film": "TaAs", "fit": 1}, "method": "One abrupt interface between two stoichiometric slabs in vacuum, at 0 K, with the film strained to the substrate. Indices are on the axes of each space group's standard setting. Each crystal was relaxed beforehand in r²SCAN+rVV10 in VASP. The learned potential PET-MAD ranked its faces and endings, and with D3 chose the arrangement, and but for magnetic metals and some other magnets set the film's thinning and inner displacements and each slab's far face, which DFT holds as they are. r²SCAN+rVV10 in our DFT code (PAW, 480 eV, dipole correction) relaxed up to 6 Å on each side of the interface, and the same atoms of each slab alone, for up to three pairs of endings. The values are those of the pair with the highest work of separation less the cost of its two cuts, which is the potential's less what the bare slabs gain in DFT. Band edges are those of the unstrained bulk crystals in HSE06, plus any spin–orbit shift, lined up by the atoms' potentials in each slab's middle, and followed to the interface along any field there. The spin–orbit shifts of Bi₄Ge₃O₁₂ are HSE06's own, on that build. They're how far the whole zone's edges move, against the mean potential, when the coupling is turned on.", "check_against_measurements": {"summary": "The barriers were compared with published measurements on 249 pairs, whatever face was measured and with a pair's two barriers related by its measured gap, and were 0.45 eV off for electrons and 0.53 for holes (root mean square), with the largest misses on wide gaps. Their differences between two substrates under one metal beat predicting none, though for electrons only narrowly without the gaps of over 5 eV, but those between two metals on one substrate didn't: they were 0.44 eV off against 0.38, though 70% of those measured at 0.2 eV or more had the right sign. The works were compared with those of 62 pairs, mostly from liquid drops on ceramics or glass and then raised by 28% (the median by which the solid metals' calculated surface energies exceed their liquids' measured surface tensions), and were 0.76 J/m² too high on average, most of all on nitrides, SiC and diamond, and their differences were worse than predicting none (1.04 against 0.54 J/m²). The dipole is unchecked. Where two metals' barriers were calculated to differ by 0.65 eV or more, the measured difference was typically a third of that, so a ranking of metals is the calculation's, and may not hold in real contacts. The 25 electron barriers that were calculated at 0.6 eV or less, with 1.5 eV or more for holes, were 0.5 eV too low on average. About a fifth of the library was added after this comparison: most of its magnets, ordered alloys and semimetals, every crystal of over 24 atoms, and those with Pr, Nd or a noble gas. Eleven electron barriers with those metals, seven of them Cr's, were then 0.77 eV off, or 0.43 without Cr on BN, which was 2.2 eV too low. Three more were stopped unfinished.", "properties": {"electron barrier": {"bar": "missed, with an error in a change of substrate of 0.63 eV, against a bar of 0.40 and 1.31 for predicting no change", "least_change_taken_as_resolved": "0.65 eV"}, "hole barrier": {"bar": "missed, with an error in a change of substrate of 0.80 eV, against a bar of 0.40 and 1.71 for predicting no change", "least_change_taken_as_resolved": "0.8 eV"}}, "failed": {"a barrier's change between two metals on one substrate": "an error of 0.44 eV, against a bar of 0.40 and 0.38 for predicting no change", "work of separation": "an error in a change of 1.04 J/m², against a bar of 0.45 and 0.54 for predicting no change"}}, "known_limit": "Against measurements of liquid metals on crystals with a gap, this method's works of separation did worse than predicting no change. They are those of ideal, clean faces, and can be many times the measured ones, above all on diamond, SiC and nitrides.", "warnings": ["Only those faces of Bi₄Ge₃O₁₂ that have small cells were tried, so it may have one of lower energy.", "Nothing tests how far the two crystals would react in time, or whether this interface could be grown. Other faces, endings or oxygen contents can give very different values."], "caution": "Some of these results are doubtful; see the notes after them.", "substrate": {"formula": "Bi4Ge3O12", "space_group": "I-43d", "lattice_lengths_A": [10.468, 10.468, 10.468], "face": "(110)", "cells_in_the_ending": 1, "outer_planes_before_relaxing": "Bi, O₂ at 0.5 Å, GeO₂ at 1.1 Å, BiO at 1.3 Å (the cut goes through a plane of Bi₂, and leaves it partly filled, with Bi)", "on_the_relaxed_bare_face": "each element's outermost atom lies at a depth of 0.0 Å for O, 0.7 Å for Bi and 1.3 Å for Ge", "hse06_gap_eV": 4.44, "r2scan_rvv10_gap_without_spin_orbit_coupling_eV": 4.15, "spin_orbit_coupling_included": true, "bare_ionisation_energy_eV": 7.32, "bare_electron_affinity_eV": 2.88}, "film": {"formula": "TaAs", "space_group": "I4_1md", "lattice_lengths_A": [3.437, 3.437, 11.67], "face": "(103)", "cells_in_the_ending": 1, "outer_planes_before_relaxing": "As, TaAs at 0.6 Å, Ta at 1.3 Å, As at 2.6 Å", "on_the_relaxed_bare_face": "each element's outermost atom lies at a depth of 0.0 Å for As and 1.0 Å for Ta", "note": "The lattice lengths are the unstrained crystal's, and the bare levels the strained film's.", "bare_work_function_eV": 4.86}, "fit": "3 cells of TaAs(103) on 1 of Bi₄Ge₃O₁₂(110), with [3-3-1] along [1-1-1], in 77.5 Å² and 155 atoms; the film is strained by +1.5% and −4.9% in the plane and +1.0% along its normal", "values": {"electron_barrier_eV": 1.59, "hole_barrier_eV": 2.85, "work_of_separation_J_per_m2": 0.93, "shortest_distance_across_A": 1.92, "interface_dipole_eV": 0.39}, "standard_errors": {}, "definitions": {"electron_barrier_eV": "The substrate's conduction edge less the Fermi level.", "hole_barrier_eV": "The Fermi level less the substrate's valence edge.", "work_of_separation_J_per_m2": "The energy to part the interface into two relaxed slabs, with the film still strained.", "shortest_distance_across_A": "The shortest distance between an atom of the substrate and one of the film.", "interface_dipole_eV": "How far joining raises the film's levels against the substrate's, from where a common vacuum level puts them."}, "search": ["the learned potential PET-MAD, with D3's dispersion, relaxed 32 placings of 2 pairs of endings, and has a work of separation of 1.12 J/m² for this one", "Bi₄Ge₃O₁₂ ends, before relaxing and in one cell of its face, in Bi, O₂ at 0.5 Å, GeO₂ at 1.1 Å, BiO at 1.3 Å (the cut goes through a plane of Bi₂, and leaves it partly filled, with Bi)", "TaAs ends, before relaxing and in one cell of its face, in As, TaAs at 0.6 Å, Ta at 1.3 Å, As at 2.6 Å"], "other_endings": ["in the same DFT with Bi₄Ge₃O₁₂ ending in O, Bi at 0.6 Å, O at 1.0 Å, GeO₂ at 1.7 Å (the cut goes through a plane of GeO₂, and leaves it partly filled, with O), which ranks 0.10 J/m² behind: electron barrier 1.21 eV, hole barrier 3.23 eV, dipole +0.72 eV and work of separation 0.76 J/m², with a bare ionisation energy of 7.38 eV for Bi₄Ge₃O₁₂ and Ta–O nearest across (its joined cell's furthest atom, of Bi, moved 0.90 Å)"], "bonding": "shortest distance across 1.92 Å (Ta–O, the film's atom first); contacts within 1.17 times their covalent radii and 0.7 Å of both atoms' shortest: Ta–O 3.9 per nm² at 1.92–2.05 Å, As–Ge 1.3 per nm² at 2.40 Å, As–Bi 2.6 per nm² at 2.93–3.02 Å", "structure": {"cell_A": [[9.066, 0.0, 0.0], [-3.022, 8.547, 0.0], [0.0, 0.0, 44.8]], "symbols": "Bi O O Ge O O Bi O O Ge O O Bi O O Ge O O Bi Bi O O Ge O O Bi O O Ge O O Bi O O Ge O O Bi Bi O O Ge O O Bi O O Ge O O Bi O O Ge O O Bi Bi O O Ge O O Bi O O Ge O O Bi O O Ge O O Bi Bi O O Ge O O Bi O O Ge O O Bi O O Ge O O Bi Ta Ta As As Ta Ta As As Ta Ta As As Ta Ta As As Ta Ta As As Ta Ta As As Ta Ta As As Ta Ta As As Ta Ta As As Ta Ta As As Ta Ta As As Ta Ta As As Ta Ta As As Ta Ta As As Ta Ta As As", "substrate_atoms": 95, "positions_from_the_learned_potential_A": [[5.07, 5.19, 6.93], [3.77, 3.57, 7.13], [-1.29, 8.08, 6.9], [-0.75, 3.34, 7.86], [-0.35, 1.88, 7.15], [6.66, 3.8, 7.88], [0.61, 7.35, 7.53], [4.49, 0.72, 7.8], [3.97, 7.1, 7.41], [3.78, 2.24, 8.27], [0.28, 4.64, 8.25], [2.1, 2.04, 8.76], [0.72, 0.43, 8.46], [4.86, 5.43, 9.04], [2.05, 6.43, 9.4], [3.72, 6.84, 9.13], [-0.5, 7.62, 9.39], [4.61, 2.66, 9.78], [6.15, 4.17, 10.3], [1.54, 4.26, 10.04], [-0.16, 2.74, 10.3], [4.17, 7.86, 10.48], [-0.71, 6.9, 10.97], [6.66, 6.5, 11.15], [0.08, 5.37, 11.24], [5.02, 0.71, 11.24], [6.56, 2.21, 11.64], [4.6, 4.8, 11.67], [-0.76, 2.14, 11.85], [-0.09, 8.08, 12.09], [-0.09, 0.56, 12.25], [5.04, 7.13, 12.46], [2.07, 4.04, 12.49], [3.97, 2.0, 12.66], [3.78, 3.74, 12.78], [2.93, 8.45, 13.06], [-0.56, 3.11, 13.3], [0.51, 4.98, 13.7], [2.02, 0.7, 13.7], [-2.07, 7.38, 14.1], [4.44, 4.18, 14.34], [2.27, 8.01, 14.63], [2.46, 6.27, 14.74], [0.56, 8.31, 14.91], [6.55, 2.85, 14.94], [-1.61, 4.83, 15.15], [1.42, 3.81, 15.31], [-2.27, 6.41, 15.55], [6.14, 0.47, 15.79], [5.09, 6.51, 15.95], [3.53, 4.99, 16.16], [1.6, 1.16, 16.19], [8.11, 2.28, 16.36], [0.76, 2.67, 16.48], [5.48, 3.44, 16.76], [-1.42, 6.92, 17.0], [3.01, 0.0, 17.4], [7.55, 0.0, 17.4], [3.12, 6.92, 17.8], [0.95, 3.44, 18.04], [5.29, 2.67, 18.33], [3.58, 2.28, 18.44], [6.14, 1.16, 18.61], [-1.0, 4.99, 18.64], [0.56, 6.51, 18.85], [1.6, 0.47, 19.01], [2.26, 6.44, 19.28], [5.97, 3.64, 19.61], [2.92, 4.86, 19.73], [1.97, 2.86, 19.85], [5.19, 8.5, 20.03], [-2.21, 6.25, 20.0], [-2.19, 7.99, 20.22], [0.01, 4.3, 20.41], [2.52, 7.51, 20.64], [6.49, 0.76, 20.99], [4.98, 4.85, 21.16], [3.79, 3.21, 22.16], [-1.44, 8.42, 21.73], [-0.52, 4.14, 22.05], [0.36, 2.69, 22.43], [6.79, 3.9, 22.32], [0.85, 7.61, 24.07], [4.88, 0.9, 23.34], [7.62, 0.09, 22.95], [4.08, 2.43, 23.7], [-0.3, 5.47, 23.2], [2.76, 1.7, 24.72], [0.62, 0.84, 23.4], [5.3, 6.0, 23.18], [2.54, 6.62, 23.36], [4.12, 7.16, 23.81], [-2.09, 7.33, 24.91], [4.73, 3.65, 24.82], [6.88, 5.09, 24.35], [2.12, 4.14, 37.47], [4.8, 2.24, 37.08], [-0.36, 3.76, 37.9], [2.38, 1.81, 36.56], [0.44, 5.32, 35.64], [2.92, 3.56, 34.67], [5.04, 2.07, 34.63], [0.43, 3.19, 34.02], [3.64, 0.93, 32.77], [1.12, 4.84, 32.07], [3.19, 3.37, 32.09], [5.72, 1.58, 31.38], [1.85, 2.19, 30.19], [4.38, 0.4, 29.42], [1.42, 4.66, 29.53], [3.91, 2.84, 28.73], [0.08, 3.46, 27.68], [2.54, 1.74, 26.74], [4.7, 0.23, 26.77], [2.0, 4.22, 26.08], [4.13, 6.99, 37.47], [6.81, 5.09, 37.08], [1.65, 6.6, 37.9], [4.4, 4.66, 36.56], [2.46, 8.17, 35.64], [4.94, 6.41, 34.67], [7.05, 4.92, 34.63], [2.44, 6.04, 34.02], [5.65, 3.78, 32.77], [3.14, 7.69, 32.07], [5.21, 6.22, 32.09], [-1.33, 4.43, 31.38], [3.89, 5.02, 30.18], [6.37, 3.26, 29.46], [3.43, 7.48, 29.52], [5.93, 5.69, 28.68], [2.1, 6.31, 27.63], [4.52, 4.34, 26.71], [6.71, 3.02, 26.92], [4.23, 6.9, 26.18], [0.1, 1.29, 37.47], [-0.24, 7.94, 37.08], [6.69, 0.91, 37.9], [-2.65, 7.51, 36.56], [7.49, 2.47, 35.64], [0.91, 0.71, 34.67], [0.0, 7.77, 34.63], [7.48, 0.34, 34.02], [-1.4, 6.63, 32.77], [8.17, 1.99, 32.07], [1.18, 0.52, 32.09], [0.69, 7.28, 31.38], [5.9, 7.87, 30.18], [-0.67, 6.11, 29.46], [-0.61, 1.78, 29.54], [1.94, 0.04, 28.74], [7.12, 0.58, 27.65], [-2.38, 7.46, 26.79], [-0.33, 5.88, 26.89], [0.04, 1.36, 26.21]], "relaxed_positions_A": [[5.07, 5.19, 6.93], [3.77, 3.57, 7.13], [-1.29, 8.08, 6.9], [-0.75, 3.34, 7.86], [-0.35, 1.88, 7.15], [6.66, 3.8, 7.88], [0.61, 7.35, 7.53], [4.49, 0.72, 7.8], [3.97, 7.1, 7.41], [3.78, 2.24, 8.27], [0.28, 4.64, 8.25], [2.1, 2.04, 8.76], [0.72, 0.43, 8.46], [4.86, 5.43, 9.04], [2.05, 6.43, 9.4], [3.72, 6.84, 9.13], [-0.5, 7.62, 9.39], [4.61, 2.66, 9.78], [6.15, 4.17, 10.3], [1.54, 4.26, 10.04], [-0.16, 2.74, 10.3], [4.17, 7.86, 10.48], [-0.71, 6.9, 10.97], [6.66, 6.5, 11.15], [0.08, 5.37, 11.24], [5.02, 0.71, 11.24], [6.56, 2.21, 11.64], [4.6, 4.8, 11.67], [-0.76, 2.14, 11.85], [-0.09, 8.08, 12.09], [-0.09, 0.56, 12.25], [5.04, 7.13, 12.46], [2.07, 4.04, 12.49], [3.97, 2.0, 12.66], [3.78, 3.74, 12.78], [2.93, 8.45, 13.06], [-0.56, 3.11, 13.3], [0.51, 4.98, 13.7], [2.02, 0.7, 13.7], [-2.07, 7.38, 14.1], [4.44, 4.18, 14.34], [2.27, 8.01, 14.63], [2.46, 6.27, 14.74], [0.56, 8.31, 14.91], [6.55, 2.85, 14.94], [-1.61, 4.83, 15.15], [1.42, 3.81, 15.31], [-2.27, 6.41, 15.55], [6.14, 0.47, 15.79], [5.09, 6.51, 15.95], [3.53, 4.99, 16.16], [1.6, 1.16, 16.19], [8.11, 2.28, 16.36], [0.76, 2.67, 16.48], [5.48, 3.44, 16.76], [-1.42, 6.92, 17.0], [3.01, 0.0, 17.4], [7.55, 0.0, 17.4], [3.12, 6.92, 17.8], [0.95, 3.44, 18.04], [5.29, 2.67, 18.33], [3.58, 2.28, 18.44], [6.14, 1.16, 18.61], [-1.0, 4.99, 18.64], [0.56, 6.51, 18.85], [1.6, 0.47, 19.01], [2.26, 6.46, 19.29], [5.96, 3.67, 19.58], [2.91, 4.87, 19.69], [1.98, 2.88, 19.86], [5.18, 8.43, 20.03], [-2.19, 6.24, 19.99], [-2.18, 7.98, 20.22], [0.02, 4.32, 20.39], [2.5, 7.53, 20.65], [6.53, 0.76, 21.04], [4.98, 4.87, 21.16], [3.76, 3.24, 22.12], [-1.44, 8.39, 21.75], [-0.59, 4.06, 21.99], [0.1, 2.47, 22.18], [6.72, 3.89, 22.25], [0.89, 7.67, 24.0], [4.91, 0.95, 23.25], [7.63, 0.07, 23.0], [4.08, 2.46, 23.66], [-0.27, 5.31, 23.18], [2.79, 1.69, 24.68], [0.63, 0.82, 23.4], [5.34, 6.01, 23.16], [2.57, 6.63, 23.35], [4.16, 7.12, 23.85], [-2.06, 7.31, 24.89], [4.73, 3.67, 24.78], [6.92, 5.06, 24.35], [2.09, 4.11, 37.47], [4.77, 2.21, 37.09], [-0.39, 3.72, 37.91], [2.36, 1.78, 36.57], [0.42, 5.29, 35.65], [2.9, 3.53, 34.68], [5.01, 2.04, 34.64], [0.4, 3.16, 34.02], [3.61, 0.9, 32.78], [1.1, 4.81, 32.08], [3.17, 3.34, 32.1], [5.7, 1.55, 31.38], [1.85, 2.14, 30.19], [4.38, 0.34, 29.42], [1.42, 4.62, 29.54], [3.91, 2.78, 28.76], [0.13, 3.39, 27.69], [2.59, 1.73, 26.72], [4.72, 0.16, 26.71], [1.99, 4.19, 26.05], [4.11, 6.96, 37.47], [6.79, 5.06, 37.09], [1.63, 6.57, 37.91], [4.37, 4.63, 36.57], [2.43, 8.14, 35.65], [4.91, 6.38, 34.68], [7.03, 4.89, 34.64], [2.42, 6.01, 34.02], [5.63, 3.75, 32.78], [3.11, 7.66, 32.08], [5.18, 6.19, 32.1], [-1.36, 4.4, 31.38], [3.89, 4.98, 30.17], [6.38, 3.2, 29.45], [3.43, 7.43, 29.52], [5.95, 5.62, 28.67], [2.12, 6.23, 27.63], [4.53, 4.23, 26.73], [6.74, 2.95, 26.89], [4.26, 6.8, 26.22], [0.08, 1.26, 37.47], [-0.27, 7.91, 37.09], [6.66, 0.88, 37.91], [-2.68, 7.48, 36.57], [7.47, 2.44, 35.65], [0.88, 0.68, 34.68], [-0.02, 7.74, 34.64], [7.45, 0.31, 34.02], [-1.43, 6.59, 32.78], [8.15, 1.96, 32.08], [1.15, 0.49, 32.1], [0.66, 7.25, 31.38], [5.9, 7.81, 30.16], [-0.67, 6.07, 29.46], [-0.62, 1.72, 29.53], [1.94, -0.01, 28.73], [7.15, 0.5, 27.63], [-2.35, 7.37, 26.78], [-0.32, 5.8, 26.88], [0.07, 1.29, 26.23]], "largest_force_eV_per_A": 0.075}, "notes_on_the_results": {"warnings": ["Bi₄Ge₃O₁₂'s bare levels, and so the dipole, are those of its partly filled plane, and may be far from a real surface's. So may the line-up, where the crystals hardly bond.", "TaAs has few states at its Fermi level, which its faces, strain or doping can therefore move, and it's calculated without spin–orbit coupling.", "The joined cell has rearranged, moving an atom of Bi in Bi₄Ge₃O₁₂ by 1.8 Å, and another search could end elsewhere.", "Alone, the slab of Bi₄Ge₃O₁₂ has rearranged, moving an atom of O by 2.8 Å. Its bare levels are that slab's, and the work is measured against it.", "The comparison with measurements had no search of the whole zone, and took every spin–orbit shift from r²SCAN, so it doesn't test how the edges of Bi₄Ge₃O₁₂ are found here."]}, "run_times": ["structure search with the learned potential PET-MAD and D3 (155 atoms): 762 s on 16 vCPUs (AMD EPYC).", "r²SCAN+rVV10 potentials and edges of a bulk crystal in our DFT code (38 atoms): 28 s on 16 vCPUs (AMD EPYC).", "HSE06 band edges of a bulk crystal in our DFT code (38 atoms): 45 s on 60 vCPUs (AMD EPYC).", "r²SCAN+rVV10 relaxation of a slab in our DFT code, 5 runs (60 to 155 atoms): 92 to 766 s each on 16 vCPUs (Intel Xeon).", "r²SCAN+rVV10 single point of a slab in our DFT code, 2 runs (155 atoms): 569 to 886 s each on 60 vCPUs (AMD EPYC, Intel Xeon).", "r²SCAN+rVV10 single point of a slab in our DFT code, 3 runs (60 to 95 atoms): 248 to 280 s each on 16 vCPUs (Intel Xeon).", "HSE06 band edges of Bi₄Ge₃O₁₂, at listed points and over the zone, in our DFT code (38 atoms): 43 s on 16 vCPUs (AMD EPYC).", "HSE06 band edges of Bi₄Ge₃O₁₂ over the zone, without and with spin–orbit coupling, each started from r²SCAN, in our DFT code (38 atoms): 4,048 s on 16 vCPUs (Intel Xeon)."]}